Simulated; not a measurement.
{"formula": "Np2PON", "space_group": "P3m1", "property": "magnetic ordering temperature, exchange couplings and magnons", "method": {"name": "r²SCAN fit to collinear orders' energies, with a classical Monte Carlo", "program": "The DFT code and UppASD 6.0.2", "known_error": "Our tests had too few crystals with such spins to give its error."}, "notes": ["The couplings are from the energies of collinear orders, with the relaxed crystal held. 23 runs were made, in cells of up to 20 atoms. The k-meshes have 50 to 243 points.", "The Curie–Weiss temperature is much rougher than an ordering temperature, and can have the wrong sign where couplings compete.", "With the same couplings, quantum spins S would have mean-field and Curie–Weiss temperatures (S + 1)/S times as large as these classical ones.", "An element's sites are numbered as they come in the structure.", "The remaining notes are on the crystal's structure and ground state.", "A partly filled 5f shell has several states in r²SCAN, and a calculation can end in one that is up to 0.1 eV per atom above the lowest, with another gap and another ranking of the magnetic orders.", "The ground state's moments on neptunium are the spins alone, without the orbital moments that spin–orbit coupling brings. The real moments on neptunium, and their order, may be quite different, or they may vanish.", "r²SCAN puts the filled 5f levels of neptunium too high and the empty ones too low, so the real gap may be much wider than r²SCAN's.", "The ground state's two gaps alone don't show whether spin–orbit coupling has inverted the bands.", "r²SCAN can choose the wrong magnetic order, or give one to a crystal that really has none."], "structure": {"cell": {"a": 3.839, "c": 6.611}, "sites": [["Np", "1a", 0, 0, 0], ["Np", "1b", "1/3", "2/3", 0.446], ["P", "1c", "2/3", "1/3", 0.7191], ["O", "1a", 0, 0, 0.3528], ["N", "1b", "1/3", "2/3", 0.0966]], "relaxed_in": "r²SCAN", "starting_structure": "a guess, made by putting other elements into another crystal's structure, and relaxing or resizing it with learned potentials"}, "values": {"curie_temperature_K": null}, "ground_state": {"method": "r²SCAN", "program": "dft", "energy_above_hull_meV_per_atom": 0, "magnetic_order": "ferromagnetic"}, "notes_on_the_results": {"notes": ["Because of the f moments of Np, none of the figures below is given as a value.", "They are fitted to E = −Σ J e·e over pairs of unit vectors, so a positive J favours parallel spins. There are 12 couplings, out to 6.9 Å, which take in those of longer bonds. Of the couplings, 7 are too small to tell from none, and taken as none. The fit misses the energies by 6.4 meV per spin, where those energies span 160 meV per spin. With only 7 of the couplings it misses by 7.1, so the others may be standing in for something else, and the results are rough. The spins are Np1 3.0 and Np2 3.0 μB, by the orders' net moments. Spin–orbit coupling is left out, and the functional describes the f moments of Np badly, so what follows may be far from the truth.", "The chief couplings in meV, each with the first atom's number of such neighbours: Np1–Np2 +13.1 (3 at 3.69 Å), +25.2 (3 at 4.28 Å), +11.5 (3 at 5.75 Å); Np1–Np1 +9.7 (6 at 6.65 Å); Np2–Np2 −8.6 (6 at 6.65 Å).", "All of one atom's couplings add up to: Np1 +208, Np2 +98.2 meV.", "In the model this order is stable against every small turn, so no spiral, canting or other order lies lower.", "In a classical Monte Carlo (UppASD) it orders at 497 K, against 629 K in mean field. The Curie–Weiss temperature is +591 K for these classical spins.", "Magnons, by UppASD's linear spin-wave theory without anisotropy: their band is 199 meV wide, and the stiffness D of ħω = Dq² is 283 meV Å², the geometric mean of three principal values that run from 230 to 420. That is an exchange stiffness A of 8.0 pJ/m."]}, "run_times": {"this_property": ["r²SCAN single point, 13 runs (spin-polarised): from 52 s (5 atoms, 243 k-points) to 8.0 min (10 atoms, 108 k-points) on 4 vCPUs (Intel Xeon), summing to 44 min.", "r²SCAN single point, 10 runs (20 atoms, spin-polarised): from 53 s to 14 min (both of those: 50 k-points) on 16 vCPUs, summing to 54 min.", "UppASD, classical Heisenberg Monte Carlo temperature scan with the model's ground state and spin waves (2 spins and 15 couplings per cell, supercells of some thousands of spins): 23 s on 16 vCPUs (AMD EPYC).", "Together these used 17 vCPU-hours."]}}